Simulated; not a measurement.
{"formula": "Sc3PtGa2Al3", "space_group": "P-62m", "property": "plasma frequency and Fermi velocity", "method": {"name": "r²SCAN", "program": "The DFT code and BoltzTraP2 26.3.1", "known_error": "In our tests on 28 metals, its plasma frequencies missed the measured ones by 13% in the median and were mostly too high, most of all in the magnets Fe and FeSn, at 1.7 and 2.6 times the measured."}, "notes": ["BoltzTraP2 interpolated the bands from 288 irreducible k-points. The sums over the Fermi surface are at 300 K, without spin–orbit coupling. The plasma frequency is Drude's, unscreened. All electrons are taken to have one mean free path λ, which isn't calculated. Correlations that make electrons heavier are left out."], "structure": {"cell": {"a": 6.674, "c": 4.113}, "sites": [["Sc", "3f", 0.4218, 0, 0], ["Pt", "1a", 0, 0, 0], ["Ga", "2d", "1/3", "2/3", 0.5], ["Al", "3g", 0.7599, 0, 0.5]], "relaxed_in": "r²SCAN", "starting_structure": "a guess, made by putting other elements into another crystal's structure, and relaxing or resizing it with learned potentials"}, "values": {"plasma_frequency_eV": 2.4, "rms_fermi_velocity_1e5_m_per_s": 4.01, "resistivity_times_mean_free_path_1e-16_ohm_m2": 36.2, "lowest_plasma_frequency_eV": 2.08, "highest_plasma_frequency_eV": 2.93, "resistivity_times_mean_free_path_along_best_axis_1e-16_ohm_m2": 23.6, "resistivity_times_mean_free_path_along_worst_axis_1e-16_ohm_m2": 49.2}, "ground_state": {"method": "r²SCAN", "program": "dft", "energy_above_hull_meV_per_atom": 0, "magnetic_order": "none"}, "notes_on_the_results": {"notes": ["The plasma frequency is 2.08 eV in the ab plane and 2.93 along c, with a root mean square of 2.40. On their own k-mesh, these sums have 0.24 states per eV and atom at the Fermi level.", "The resistivity times λ is 49.2 × 10⁻¹⁶ Ω m² in the ab plane and 23.6 along c, with a harmonic mean of 36.2."]}, "run_times": {"this_property": ["r²SCAN single point with band energies, 2 runs (9 atoms, 360 k-points): 14 s (bands at 48 k-points) and 21 s (bands at 126 k-points) on 4 vCPUs (AMD EPYC).", "r²SCAN single point with band energies, 3 runs (9 atoms, 360 k-points): from 12 s (bands at 288 k-points) to 17 s (bands at 320 k-points) on 16 vCPUs (AMD EPYC), summing to 41 s.", "BoltzTraP2, band interpolation and Boltzmann transport, 3 runs (9 atoms, 6 bands): from 3 s (48 irreducible k-points) to 5 s (288 irreducible k-points) on 4 vCPUs (AMD EPYC), summing to 11 s.", "Together these used 14 vCPU-minutes."]}}